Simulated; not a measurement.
{"formula": "CsAsO3", "space_group": "P2_1/c", "property": "Bader charges", "method": {"name": "r²SCAN, with Bader's analysis of the density", "program": "our DFT code", "known_error": "In our tests on over 100 crystals, our DFT code's and VASP's mean charges of an element differed by 0.01 e in the median, and by about 0.3 e at most, in perchlorates, where our DFT code's match a calculation with all the electrons."}, "notes": ["A Bader charge is not an oxidation state: in a salt it's usually smaller, and in an alloy it also counts how the atoms share the space.", "Our own script averages the atoms' charges, and gives any maximum of the density on a bond between two like atoms of a non-metal or metalloid to those atoms.", "The remaining notes are on the crystal's structure and ground state.", "The gap in r²SCAN is typically 20 to 30% too narrow, by our tests."], "values": {"mean_charges_e": {"Cs": 0.91, "As": 2.75, "O": -1.22}, "mean_basin_volumes_Å3": {"Cs": 37.8, "As": 8.3, "O": 18.7}}, "structure": {"cell": {"a": 6.995, "b": 4.503, "c": 14.127, "beta": 113.14}, "sites": [["Cs", "4e", 0.1869, 0.145, 0.4072], ["As", "4e", 0.3595, 0.507, 0.6777], ["O", "4e", 0.1477, 0.1545, 0.1757], ["O", "4e", 0.3646, 0.6707, 0.5751], ["O", "4e", 0.4283, 0.7443, 0.2836]], "relaxed_in": "r²SCAN", "starting_structure": "a guess, made by putting other elements into another crystal's structure, and relaxing or resizing it with learned potentials"}, "ground_state": {"method": "r²SCAN", "program": "our DFT code", "energy_above_hull_meV_per_atom": 0, "magnetic_order": "none"}, "run_times": {"this_property": ["Our DFT code, r²SCAN single point with Bader charges (20 atoms, 96 k-points): 15 s on 16 vCPUs (Intel Xeon)."]}}